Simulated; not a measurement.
{"material": "Pnnm PtO₂(010) on F-43m GaP(110)", "family": "junctions of semiconductors and insulators", "design": {"substrate": "GaP", "film": "PtO2", "fit": 1}, "method": "One abrupt interface between two stoichiometric slabs in vacuum, at 0 K, with the film strained to the substrate. Indices are on the axes of each space group's standard setting. Each crystal was relaxed beforehand in r²SCAN+rVV10 in VASP. The learned potential PET-MAD ranked its faces and endings, and with D3 chose the arrangement, and but for magnetic metals and some other magnets set the film's thinning and inner displacements and each slab's far face, which DFT holds as they are. r²SCAN+rVV10 in our DFT code (PAW, 480 eV, dipole correction) relaxed up to 6 Å on each side of the interface, and the same atoms of each slab alone, for up to three pairs of endings. The values are those of the pair with the highest work of separation less the cost of its two cuts, which is the potential's less what the bare slabs gain in DFT. Band edges are those of the unstrained bulk crystals in HSE06, plus any spin–orbit shift from r²SCAN in VASP, lined up by the atoms' potentials in each slab's middle, and followed to the interface along any field there.", "check_against_measurements": {"summary": "The valence offsets were compared with published measurements on 103 pairs, whatever face was measured, and the conduction offsets on 40, many of them derived from measured gaps. They were 0.91 and 0.93 eV off (root mean square). Half of the valence offsets were within 0.38 eV, but 19 missed by over 1 eV, and the worst by 3.9 eV. Sorted afterwards, those with a face that is said to be made neutral by a partly filled plane, or with a warning of a field, did no better than predicting no change, and those with a gap of over 6 eV were about 1.2 eV off. The work and the dipole are unchecked. About a fifth of the library was added after this comparison: most of its magnets, ordered alloys and semimetals, every crystal of over 24 atoms, and those with Pr, Nd or a noble gas.", "properties": {"valence offset": {"bar": "missed, with a mean error in a change of 0.92 eV, against a bar of 0.35 and 1.76 for predicting no change", "least_change_taken_as_resolved": "0.95 eV"}, "conduction offset": {"bar": "missed, with a mean error in a change of 0.70 eV, against a bar of 0.35 and 1.42 for predicting no change", "least_change_taken_as_resolved": "0.95 eV"}}}, "known_limit": "Our DFT code often warns that a k-mesh, which is shifted off Γ, lacks the crystal's symmetry. For 107 bulk crystals with that warning, the HSE06 gaps were within 0.1 eV of VASP's. Its effect on the slabs is untested.", "warnings": ["Nothing tests how far the two crystals would react in time, or whether this interface could be grown. Other faces, endings or oxygen contents can give very different values."], "caution": "Some of these results are doubtful; see the notes after them.", "substrate": {"formula": "GaP", "space_group": "F-43m", "lattice_lengths_A": [5.434, 5.434, 5.434], "face": "(110)", "cells_in_the_ending": 1, "outer_planes_before_relaxing": "GaP, GaP at 1.9 Å", "on_the_relaxed_bare_face": "each element's outermost atom lies at a depth of 0.0 Å for P and 0.6 Å for Ga", "hse06_gap_eV": 2.21, "r2scan_rvv10_gap_without_spin_orbit_coupling_eV": 1.79, "spin_orbit_coupling_included": true, "bare_ionisation_energy_eV": 5.75, "bare_electron_affinity_eV": 3.54}, "film": {"formula": "PtO2", "space_group": "Pnnm", "lattice_lengths_A": [4.501, 4.525, 3.154], "face": "(010)", "cells_in_the_ending": 1, "outer_planes_before_relaxing": "O, Pt at 1.1 Å, O₂ at 2.2 Å (the cut goes through a plane of O₂, and leaves it partly filled, with O)", "on_the_relaxed_bare_face": "each element's outermost atom lies at a depth of 0.0 Å for O and 1.1 Å for Pt", "note": "The lattice lengths are the unstrained crystal's, and the bare levels the strained film's.", "hse06_gap_eV": 2.11, "r2scan_rvv10_gap_without_spin_orbit_coupling_eV": 0.87, "spin_orbit_coupling_included": true, "bare_ionisation_energy_eV": 8.51, "bare_electron_affinity_eV": 6.39}, "fit": "3 cells of PtO₂(010) on 2 of GaP(110), with [101] along [001], in 41.8 Å² and 130 atoms; the film is strained by −0.5% and −1.4% in the plane and +1.3% along its normal", "values": {"valence_offset_eV": -0.49, "conduction_offset_eV": -0.59, "work_of_separation_J_per_m2": 2.03, "shortest_distance_across_A": 1.64, "interface_dipole_eV": 2.27, "alignment": "staggered (type II), with the lower conduction edge in PtO₂ and the higher valence edge in GaP"}, "standard_errors": {}, "definitions": {"valence_offset_eV": "The film's valence edge less the substrate's.", "conduction_offset_eV": "The film's conduction edge less the substrate's.", "work_of_separation_J_per_m2": "The energy to part the interface into two relaxed slabs, with the film still strained.", "shortest_distance_across_A": "The shortest distance between an atom of the substrate and one of the film.", "interface_dipole_eV": "How far joining raises the film's levels against the substrate's, from where a common vacuum level puts them."}, "search": ["the learned potential PET-MAD, with D3's dispersion, relaxed 32 placings, and has a work of separation of 1.94 J/m² for this one", "GaP ends, before relaxing and in one cell of its face, in GaP, GaP at 1.9 Å", "PtO₂ ends, before relaxing and in one cell of its face, in O, Pt at 1.1 Å, O₂ at 2.2 Å (the cut goes through a plane of O₂, and leaves it partly filled, with O)"], "other_endings": [], "bonding": "shortest distance across 1.64 Å (O–P, the film's atom first); contacts within 1.17 times their covalent radii and 0.7 Å of both atoms' shortest: O–P 2.4 per nm² at 1.64 Å, O–Ga 4.8 per nm² at 1.89 Å", "structure": {"cell_A": [[0.0, 5.434, 0.0], [-7.685, 0.0, 0.0], [0.0, 0.0, 56.0]], "symbols": "Ga P Ga P Ga P Ga P Ga P Ga P Ga P Ga P Ga P Ga P Ga P Ga P Ga P Ga P Ga P Ga P Ga P Ga P Ga P Ga P O Pt O O Pt O O Pt O O Pt O O Pt O O Pt O O Pt O O Pt O O Pt O O Pt O O Pt O O Pt O O Pt O O Pt O O Pt O O Pt O O Pt O O Pt O O Pt O O Pt O O Pt O O Pt O O Pt O O Pt O O Pt O O Pt O O Pt O O Pt O O Pt O O Pt O", "substrate_atoms": 40, "positions_from_the_learned_potential_A": [[-1.93, 2.34, 7.79], [-3.85, 1.2, 7.19], [-3.84, 0.0, 9.24], [-1.92, 4.08, 9.33], [-1.92, 2.7, 11.25], [-3.84, 1.34, 11.22], [-3.84, 0.0, 13.15], [-1.92, 4.08, 13.15], [-1.92, 2.72, 15.07], [-3.84, 1.36, 15.07], [-3.84, 0.0, 17.0], [-1.92, 4.08, 17.0], [-1.92, 2.72, 18.92], [-3.84, 1.36, 18.92], [-3.85, 0.01, 20.85], [-1.93, 4.07, 20.83], [-1.88, 2.69, 22.74], [-3.85, 1.41, 22.76], [-3.96, 5.29, 24.49], [-1.83, 4.18, 24.57], [-5.77, 2.34, 7.79], [-0.01, 1.2, 7.19], [-0.0, 0.0, 9.24], [-5.77, 4.08, 9.33], [-5.76, 2.7, 11.25], [-0.0, 1.34, 11.22], [0.0, 0.0, 13.15], [-5.76, 4.08, 13.15], [-5.76, 2.72, 15.07], [0.0, 1.36, 15.07], [0.0, 0.0, 17.0], [-5.76, 4.08, 17.0], [-5.76, 2.72, 18.92], [0.0, 1.36, 18.92], [-7.68, 5.4, 20.8], [-5.75, 4.06, 20.86], [-5.81, 2.72, 22.82], [-7.68, 1.32, 22.68], [-7.46, 5.42, 24.57], [-5.72, 3.83, 24.9], [-1.9, 0.61, 48.81], [-3.43, 1.18, 47.7], [-2.46, 5.25, 46.59], [-2.44, 2.56, 46.65], [-3.39, 3.93, 45.46], [-4.32, 5.33, 44.36], [-1.75, 0.81, 44.28], [-3.39, 1.21, 43.19], [-2.47, 5.24, 42.08], [-2.46, 2.53, 42.0], [-3.39, 3.93, 40.89], [-4.32, 5.33, 39.79], [-1.76, 0.8, 39.7], [-3.39, 1.21, 38.6], [-2.47, 5.24, 37.5], [-2.46, 2.53, 37.41], [-3.39, 3.93, 36.31], [-4.32, 5.33, 35.21], [-1.76, 0.8, 35.12], [-3.39, 1.21, 34.02], [-2.47, 5.24, 32.91], [-2.46, 2.53, 32.83], [-3.39, 3.93, 31.73], [-4.3, 5.37, 30.68], [-1.76, 0.81, 30.55], [-3.39, 1.22, 29.44], [-2.43, 5.24, 28.34], [-2.51, 2.45, 28.2], [-3.5, 3.88, 27.21], [-4.11, 0.19, 26.34], [-4.47, 2.42, 48.81], [-5.99, 2.99, 47.7], [-5.03, 1.63, 46.59], [-5.0, 4.38, 46.65], [-5.95, 0.31, 45.46], [-6.89, 1.71, 44.36], [-4.31, 2.62, 44.28], [-5.95, 3.02, 43.19], [-5.03, 1.62, 42.08], [-5.03, 4.34, 42.0], [-5.95, 0.3, 40.89], [-6.88, 1.71, 39.79], [-4.32, 2.61, 39.7], [-5.95, 3.02, 38.6], [-5.03, 1.62, 37.5], [-5.03, 4.34, 37.41], [-5.95, 0.3, 36.31], [-6.88, 1.71, 35.21], [-4.32, 2.61, 35.12], [-5.95, 3.02, 34.02], [-5.03, 1.62, 32.91], [-5.03, 4.34, 32.83], [-5.95, 0.31, 31.74], [-6.89, 1.71, 30.62], [-4.3, 2.63, 30.55], [-5.96, 3.05, 29.47], [-5.04, 1.69, 28.32], [-4.99, 4.41, 28.4], [-5.97, 0.21, 27.16], [-7.08, 1.32, 25.87], [-7.03, 4.23, 48.81], [-0.86, 4.8, 47.7], [-7.59, 3.44, 46.59], [-7.56, 0.75, 46.65], [-0.83, 2.12, 45.46], [-1.76, 3.52, 44.36], [-6.88, 4.43, 44.28], [-0.83, 4.83, 43.19], [-7.59, 3.43, 42.08], [-7.59, 0.72, 42.0], [-0.83, 2.12, 40.89], [-1.76, 3.52, 39.79], [-6.88, 4.42, 39.7], [-0.83, 4.83, 38.6], [-7.59, 3.43, 37.5], [-7.59, 0.72, 37.41], [-0.83, 2.12, 36.31], [-1.76, 3.52, 35.21], [-6.88, 4.42, 35.12], [-0.83, 4.83, 34.02], [-7.59, 3.43, 32.91], [-7.59, 0.72, 32.83], [-0.83, 2.12, 31.73], [-1.75, 3.52, 30.64], [-6.88, 4.44, 30.57], [-0.82, 4.82, 29.45], [-7.56, 3.44, 28.35], [-7.64, 0.64, 28.2], [-0.97, 1.87, 27.03], [-2.0, 3.29, 25.91]], "relaxed_positions_A": [[-1.93, 2.34, 7.79], [-3.85, 1.2, 7.19], [-3.84, 0.0, 9.24], [-1.92, 4.08, 9.33], [-1.92, 2.7, 11.25], [-3.84, 1.34, 11.22], [-3.84, 0.0, 13.15], [-1.92, 4.08, 13.15], [-1.92, 2.72, 15.07], [-3.84, 1.36, 15.07], [-3.84, 0.0, 17.0], [-1.92, 4.08, 17.0], [-1.92, 2.72, 18.92], [-3.84, 1.36, 18.92], [-3.86, 0.03, 20.86], [-1.94, 4.09, 20.82], [-1.89, 2.72, 22.73], [-3.85, 1.41, 22.79], [-3.95, 5.28, 24.52], [-1.84, 4.17, 24.58], [-5.77, 2.34, 7.79], [-0.01, 1.2, 7.19], [-0.0, 0.0, 9.24], [-5.77, 4.08, 9.33], [-5.76, 2.7, 11.25], [-0.0, 1.34, 11.22], [0.0, 0.0, 13.15], [-5.76, 4.08, 13.15], [-5.76, 2.72, 15.07], [0.0, 1.36, 15.07], [0.0, 0.0, 17.0], [-5.76, 4.08, 17.0], [-5.76, 2.72, 18.92], [0.0, 1.36, 18.92], [-7.68, 5.4, 20.8], [-5.76, 4.06, 20.88], [-5.82, 2.71, 22.83], [-7.7, 1.33, 22.68], [-7.53, 5.45, 24.6], [-5.78, 3.91, 24.88], [-1.9, 0.59, 48.83], [-3.42, 1.17, 47.72], [-2.46, 5.24, 46.6], [-2.43, 2.55, 46.67], [-3.38, 3.92, 45.48], [-4.32, 5.32, 44.38], [-1.75, 0.8, 44.3], [-3.38, 1.2, 43.2], [-2.46, 5.23, 42.1], [-2.46, 2.51, 42.02], [-3.38, 3.91, 40.91], [-4.31, 5.32, 39.81], [-1.75, 0.79, 39.72], [-3.38, 1.2, 38.62], [-2.46, 5.23, 37.52], [-2.46, 2.51, 37.43], [-3.38, 3.91, 36.33], [-4.31, 5.32, 35.22], [-1.75, 0.79, 35.13], [-3.38, 1.2, 34.03], [-2.46, 5.23, 32.93], [-2.46, 2.51, 32.85], [-3.38, 3.91, 31.75], [-4.3, 5.34, 30.69], [-1.76, 0.8, 30.55], [-3.39, 1.19, 29.45], [-2.41, 5.22, 28.36], [-2.47, 2.43, 28.21], [-3.44, 3.87, 27.24], [-4.07, 0.2, 26.37], [-4.46, 2.41, 48.83], [-5.98, 2.98, 47.72], [-5.02, 1.62, 46.6], [-4.99, 4.36, 46.67], [-5.95, 0.3, 45.48], [-6.88, 1.7, 44.38], [-4.31, 2.61, 44.3], [-5.95, 3.01, 43.2], [-5.02, 1.61, 42.1], [-5.02, 4.32, 42.02], [-5.94, 0.29, 40.91], [-6.87, 1.69, 39.81], [-4.31, 2.6, 39.72], [-5.95, 3.01, 38.62], [-5.02, 1.61, 37.52], [-5.02, 4.32, 37.43], [-5.94, 0.29, 36.33], [-6.87, 1.69, 35.22], [-4.31, 2.6, 35.13], [-5.95, 3.01, 34.03], [-5.02, 1.61, 32.93], [-5.02, 4.32, 32.85], [-5.95, 0.3, 31.76], [-6.88, 1.7, 30.64], [-4.29, 2.6, 30.56], [-5.94, 3.03, 29.48], [-5.04, 1.66, 28.33], [-4.95, 4.4, 28.4], [-5.93, 0.2, 27.17], [-7.05, 1.33, 25.87], [-7.02, 4.22, 48.83], [-0.86, 4.79, 47.72], [-7.58, 3.43, 46.6], [-7.55, 0.74, 46.67], [-0.82, 2.11, 45.48], [-1.75, 3.51, 44.38], [-6.87, 4.42, 44.3], [-0.82, 4.82, 43.2], [-7.58, 3.42, 42.1], [-7.58, 0.7, 42.02], [-0.82, 2.1, 40.91], [-1.75, 3.5, 39.81], [-6.87, 4.41, 39.72], [-0.82, 4.82, 38.62], [-7.58, 3.42, 37.52], [-7.58, 0.7, 37.43], [-0.82, 2.1, 36.33], [-1.75, 3.5, 35.22], [-6.87, 4.41, 35.13], [-0.82, 4.82, 34.03], [-7.58, 3.42, 32.93], [-7.58, 0.7, 32.85], [-0.83, 2.1, 31.74], [-1.74, 3.52, 30.66], [-6.86, 4.43, 30.57], [-0.8, 4.82, 29.46], [-7.57, 3.41, 28.4], [-7.61, 0.63, 28.2], [-0.97, 1.82, 27.01], [-2.05, 3.2, 25.89]], "largest_force_eV_per_A": 0.06}, "notes_on_the_results": {"warnings": ["Alone, the slab of PtO₂ has states deep in its gap, as a face that isn't fully reconstructed does. Its bare levels, the dipole and the work may therefore be far from a real surface's, and so may the line-up where the crystals hardly bond.", "The joined cell has next to no gap in r²SCAN, so the offsets depend on how the states there are filled."]}, "run_times": ["structure search with the learned potential PET-MAD and D3 (130 atoms): 361 s on 16 vCPUs (AMD EPYC).", "r²SCAN+rVV10 potentials and edges of a bulk crystal in our DFT code, 2 runs (2 to 6 atoms): 3 to 5 s each on 16 vCPUs (AMD EPYC).", "HSE06 band edges of a bulk crystal in our DFT code, 2 runs (2 to 6 atoms): 6 to 8 s each on 16 vCPUs (AMD EPYC, Intel Xeon).", "r²SCAN+rVV10 relaxation of a slab in our DFT code, 3 runs (40 to 130 atoms): 23 to 254 s each on 16 vCPUs (AMD EPYC).", "r²SCAN+rVV10 single point of a slab in our DFT code, 3 runs (40 to 130 atoms): 17 to 141 s each on 16 vCPUs (AMD EPYC)."]}